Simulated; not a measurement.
{"property": "nucleation of a metal on a surface: a small cluster, flat against heaped", "metal": "Ag", "atoms": 5, "substrate": "bare TaC(100)", "series": ["Ag clusters on bare TaC(100), by the number of atoms", "Clusters of 5 atoms on bare TaC(100), by the metal", "Clusters of 5 Ag atoms, by the substrate"], "slab": "The slab was cut from the bulk crystal, with 4 atomic layers. The lowest 2 are held at the bulk's places. Its cell has 104 atoms. ", "method": "Plane-wave PAW DFT, with a dipole correction, a 3×3 k-mesh and 0.15 eV of Gaussian smearing, from which the energies are extrapolated to none. r²SCAN+rVV10 (cutoff 450 eV) chose the structures. RPBE (420 eV) and PBEsol (420 eV) relaxed those again wherever they give a value, with no wider search. All are on r²SCAN+rVV10's lattice. In the DFT code each final energy had a search for lower electronic states with collinear spins, which doesn't try every magnetic order. There is no spin–orbit, zero-point or thermal term, and no vibrations were calculated. The free atom is in each method's lowest state, which needn't be the real atom's.", "search": "The learned potentials PET-MAD-S v1.6.0 and PET-OMat-S v1.0.0 (with D3) and a third one relaxed 470 random, grown and altered starts, and any that split or came within 4.3 Å of its periodic image was dropped. r²SCAN+rVV10 at 450 eV on a 2×2 k-mesh shifted off Γ began to relax 23 of their low structures, and went on with 4, of which 2 had the full settings. A potential also chose some of the relaxations' steps, but every structure here ends on DFT's own forces (at most 0.06 eV/Å, or 0.08 in the other relaxed methods).", "definitions": "A cluster is heaped if an atom sits on top of others, or stands over 1.2 Å above one and clearly further from the slab, so an upright one counts. Any other is called flat, and can be tilted, puckered or even three-dimensional. Either may be a saddle. One under which a bond of the slab has parted counts apart, as reacted. Reactions, alloying and defects weren't searched for. But for their difference, the energies are of the lower of flat and heaped, and a positive binding is a gain.", "known_errors": "This method missed our own marks against measurements. In r²SCAN+rVV10, dimers' binding on metals had a median error of 47% (0.09 eV; always guessing the measured median gives 34%), too strong in 6 of 14, with the right sign in 10 of 11 changes over 0.1 eV. Lone atoms' binding, nearly all on metals, had a median error of 26% (0.53 eV; always guessing the measured median gives 15%), too strong in 21 of 26, with the right sign in 48 of 62 changes over 0.1 eV. Whether the flat cluster of six is the lower gave the observed wetting in 50 of 59 pairs, and wrongly said 'wets' in 9 and 'does not wet' in 0, while guessing that metals alone are wetted gets 50. No nitride, silica or passivated face was among these. A search of twice the effort from another seed, on 25 random pairs of this sort, ended over 0.1 eV lower for 8 of 129 structures and as much higher for 1 (by at most 1.2 eV, or 11% of that one's binding against free atoms). It found 6 forms that the first hadn't, and missed 3. With a denser mesh (and a metal one layer thicker) or a wider sheet, the binding per atom of 12 clusters of four against free atoms moved by at most 0.09 eV (2%). Heaped less flat moved by at most 0.11 eV (10% of its mean size), but for one case whose new search missed the lowest heap, by 2.0 eV.", "energies_eV": {"heaped less flat, for the whole cluster (positive if flat is lower)": {"r²SCAN+rVV10": 0.05, "RPBE": -0.08, "PBEsol": 0.02}, "binding per atom, against lone adatoms": {"r²SCAN+rVV10": 0.64, "RPBE": 0.4, "PBEsol": 0.63}, "binding of the last atom, against a lone adatom": {"r²SCAN+rVV10": 0.76, "RPBE": 0.51, "PBEsol": 0.74}, "energy per atom over the bulk metal": {"r²SCAN+rVV10": 0.71, "RPBE": 0.45, "PBEsol": 0.64}, "binding per atom, against free atoms": {"r²SCAN+rVV10": 2.46, "RPBE": 1.56, "PBEsol": 2.45}, "binding against two clusters, of 3 and 2 atoms": {"r²SCAN+rVV10": 1.37, "RPBE": 1.1, "PBEsol": 1.26}}, "agreement_on_the_sign": {"heaped less flat, for the whole cluster (positive if flat is lower)": "too close to tell, as a value is within 0.05 eV of zero", "binding per atom, against lone adatoms": "all 3 methods agree"}, "structures_in_r²SCAN+rVV10": {"surface_cell_ang": [[11.35, 0.0], [0.0, 11.35]], "flat": {"shape": "planar", "raised_atoms": 0, "distances_between_neighbours_ang": [2.74, 2.77, 2.79, 2.8, 2.8, 2.8, 2.82], "each_atom's_nearest_in_the_slab_ang": ["C 2.89, Ta 2.94, C 2.96, Ta 3.02", "C 2.95, Ta 3.02, C 3.10, Ta 3.14", "C 2.34", "C 2.37", "C 2.42"], "heights_over_the_clean_slab's_highest_atom_but_H_ang": [2.41, 2.52, 2.22, 2.24, 2.24], "largest_move_of_a_slab_atom_but_H_ang": 0.1, "bader_charge_e": -0.34, "atoms'_Hirshfeld_moments_muB": [0.0, 0.0, 0.0, 0.0, 0.0], "moment_of_the_cell_muB": 0.0, "work_function_eV": 3.95, "binding_within_the_cluster_lifted_off_and_frozen_eV": 6.8, "binding_of_that_frozen_cluster_to_the_slab_eV": 5.51, "distance_to_its_periodic_image_ang": 6.5, "atoms_from_its_middle_ang": ["Ag -1.92 0.66 0.08", "Ag 0.44 -0.87 0.19", "Ag 0.54 1.91 -0.11", "Ag 2.91 0.43 -0.08", "Ag -1.97 -2.13 -0.08"], "nearest_slab_atoms_ang": ["C 0.98 2.45 -2.35", "C 3.62 0.68 -2.33", "C -2.55 -2.84 -2.32", "Ta 1.39 0.21 -2.46", "C -0.77 -0.20 -2.42", "Ta -0.32 -2.40 -2.44", "Ta -1.25 2.01 -2.44", "C -3.41 1.56 -2.31", "Ta -2.97 -0.62 -2.45", "C 1.85 -1.96 -2.34", "Ta 4.03 -1.52 -2.50"]}, "heaped": {"shape": "three-dimensional", "raised_atoms": 1, "distances_between_neighbours_ang": [2.69, 2.69, 2.69, 2.69, 2.94, 2.94, 2.94, 2.94], "each_atom's_nearest_in_the_slab_ang": ["C 2.45", "C 4.06", "C 2.45", "C 2.45", "C 2.45"], "heights_over_the_clean_slab's_highest_atom_but_H_ang": [2.24, 3.95, 2.24, 2.24, 2.24], "largest_move_of_a_slab_atom_but_H_ang": 0.11, "bader_charge_e": -0.28, "atoms'_Hirshfeld_moments_muB": [0.0, 0.0, 0.0, 0.0, 0.0], "moment_of_the_cell_muB": 0.0, "work_function_eV": 3.88, "binding_within_the_cluster_lifted_off_and_frozen_eV": 6.18, "binding_of_that_frozen_cluster_to_the_slab_eV": 6.08, "distance_to_its_periodic_image_ang": 8.2, "atoms_from_its_middle_ang": ["Ag -1.73 1.15 -0.34", "Ag 0.00 0.00 1.37", "Ag 1.15 1.73 -0.34", "Ag 1.73 -1.15 -0.34", "Ag -1.15 -1.73 -0.34"], "nearest_slab_atoms_ang": ["C 2.63 -1.76 -2.54", "C 1.76 2.63 -2.54", "C -2.63 1.76 -2.54", "C -1.76 -2.63 -2.54", "Ta 2.21 0.44 -2.72", "Ta -0.44 2.21 -2.72", "Ta 0.44 -2.21 -2.72", "Ta -2.21 -0.44 -2.72", "C 0.00 0.00 -2.69"]}}, "lone_adatom": {"binding_against_the_free_atom_eV": {"r²SCAN+rVV10": 1.82, "RPBE": 1.16, "PBEsol": 1.82}, "in_r²SCAN+rVV10": {"each_atom's_nearest_in_the_slab_ang": ["C 2.84, C 2.84, Ta 2.87, Ta 2.87"], "heights_over_the_clean_slab's_highest_atom_but_H_ang": [2.29], "largest_move_of_a_slab_atom_but_H_ang": 0.07, "bader_charge_e": -0.22, "atoms'_Hirshfeld_moments_muB": [0.0], "moment_of_the_cell_muB": 0.0, "work_function_eV": 3.72}}, "free_atom's_unpaired_electrons": {"r²SCAN+rVV10": 1.0, "RPBE": 1.0, "PBEsol": 1.0}, "bulk_metal_cohesive_energy_eV": {"r²SCAN+rVV10": 3.17, "RPBE": 2.02, "PBEsol": 3.09}, "clean_slab_in_r²SCAN+rVV10": {"work_function_eV": 3.57}, "other_runs": "Those of the lone adatom, the clean slab and the other references are in this pair's record of two atoms, and each smaller cluster's in its own.", "run_times": ["relaxations with a learned potential, and not DFT, 5 runs (109 atoms): 1 to 18 s each on one shared H100.", "search for a cluster's structures on the learned potential PET-MAD-S v1.6.0 (109 atoms): 283 s on 8 vCPUs (Intel Xeon).", "search for a cluster's structures on the learned potential PET-OMat-S v1.0.0 (109 atoms): 500 s on 8 vCPUs (AMD EPYC).", "r²SCAN+rVV10 points of a first look at a cluster, in the DFT code, 10 runs (109 atoms): 124 to 532 s each on 8 vCPUs (AMD EPYC, AMD EPYC 9755, Intel Xeon).", "r²SCAN+rVV10 points of a first look at a cluster (first steps chosen on PET-OMat-S v1.0.0, corrected to them), in the DFT code, 7 runs (109 atoms): 230 to 352 s each on 8 vCPUs (AMD EPYC 9755, Intel Xeon).", "r²SCAN+rVV10 points of a first look at a cluster (first steps chosen on PET-MAD-S v1.6.0, corrected to them), in the DFT code, 6 runs (109 atoms): 239 to 583 s each on 8 vCPUs (AMD EPYC 9755, Intel Xeon).", "r²SCAN+rVV10 points that relax a cluster (first steps chosen on PET-OMat-S v1.0.0, corrected to them), in the DFT code (109 atoms): 545 s on 8 vCPUs (AMD EPYC 9755).", "r²SCAN+rVV10 points that relax a cluster, with the search for lower states (first steps chosen on PET-MAD-S v1.6.0, corrected to them), in the DFT code, 2 runs (109 atoms): 685 to 1,102 s each on 32 vCPUs (AMD EPYC, Intel Xeon).", "RPBE points that relax a cluster, with the search for lower states (first steps chosen on PET-MAD-S v1.6.0, corrected to them), in the DFT code, 2 runs (109 atoms): 540 to 1,053 s each on 32 vCPUs (AMD EPYC 9755, Intel Xeon).", "PBEsol points that relax a cluster, with the search for lower states (first steps chosen on PET-MAD-S v1.6.0, corrected to them), in the DFT code, 2 runs (109 atoms): 271 to 386 s each on 32 vCPUs (AMD EPYC).", "r²SCAN+rVV10 single points of a cluster lifted off its slab, with the search for lower states, in the DFT code, 2 runs (5 atoms): 100 to 125 s each on 8 vCPUs (AMD EPYC, AMD EPYC 9755)."]}